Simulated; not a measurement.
{"film": "amorphous Ga₂O₃", "defect": "an oxygen vacancy", "series": "Oxygen vacancies in amorphous Ga₂O₃, from site to site", "method": "Plane-wave PAW DFT in our DFT code, at the one k-point (¼, ¼, ¼) and at the film's own fixed lattice. r²SCAN found the structures, with the middle of a smooth cutoff at 330 eV in the searches and then at 540 eV. HSE06, DD-PBE0 and HISS are single points at those structures, at 510 eV. DD-PBE0 has 1/ε∞ = 0.307 of exact exchange, by the film's calculated ε∞, and HISS is a double range-separated hybrid. An even number of electrons was relaxed without spin, and then tested for a lower magnetic state in r²SCAN, but in the hybrids only at saddles with a narrow gap. \"HSE06, relaxed\" is no single point, but has each structure converged again in HSE06. At each charge DFT relaxed starting structures about the site, and for a full shell that stayed there a learned potential proposed more. The lowest form at the site was taken, which needn't be the lowest in the cell. Where hops were searched, it then settled, step by step, into any lower minimum that it reaches with its electrons kept, either over less than 0.2 eV or, if that minimum is no hop away, by a way no higher than its lowest hop. Values are for the settled form unless they say otherwise. A vacancy lies at that O site of the perfect film which is left over when all O are matched to those by the least movement, so it can move while trapped electrons stay on some of the same metals. An ionised one often settles at another site, and its main level then includes that move. Annealing, which wasn't done, would let an ionised one find lower sites and the glass close up further about it, and so raise its levels. A hop moves an O or H by over 1.5 Å to another site, or changes what an H is bonded to. It keeps any trapped electrons at every minimum and saddle on its way, and in r²SCAN has a barrier back of at least 0.15 eV. Its barrier is r²SCAN's highest saddle over the start, with no zero-point energy or correction for images. Where it has several, those within 0.1 eV of that one were tested too, and some lower ones, as where its prefactor is large. Its rate adds the waiting time over any of them that lengthens the wait by a quarter or more in some method. An untested one may still be the slowest. A rate is along that one way, and counts no time in any minimum but the start. A hop's end may fall further. A single hop may be undone, so these aren't the activation energies of diffusion. Climbing-image nudged elastic bands (NEBs) ran towards the likeliest neighbouring minima. A saddle was sought at each hump, and any that converged was relaxed down both sides, until saddles, or NEBs with no hump, joined the two ends, or a few rounds had run. The lowest hops found are given, with each sort of end in turn. Rates are from harmonic transition-state theory with quantum modes and no thermal expansion, times Skodje and Truhlar's tunnelling factor for a parabolic barrier. A prefactor is one saddle's rate divided by exp(−barrier/kT), so it includes the zero-point energy, which the barrier leaves out. Every method's rate has r²SCAN's prefactor, in which any other mode within 15 cm⁻¹ of zero counts as 15. The modes are the whole cell's, at the lower cutoff. Structures and charges are r²SCAN's. In, Ga and Zn count as bonded to O within 2.65, 2.35 and 2.5 Å, and to H within 2.45, 2.2 and 2.25. A bond to O is broken or made if it passes that by 0.15 Å on both sides. Coordinates are in Å from the O, the vacant site, the H or the middle of two H.", "film's_making": "The film is modelled by 8 cubic, periodic and stoichiometric cells of 180 atoms, with no surface and no hydrogen of their own. A learned potential cooled each from a melt, at 10 K/ps from 1,900 to 700 K, at no pressure. r²SCAN relaxed the cells to zero pressure, though a cube keeps a shear stress of about 1 GPa, and aged them: it put a vacancy (neutral, and +2) or a proton at each O, or a hydride beside each metal atom, relaxed, undid that and relaxed again, and kept any form that was over 0.04 eV lower with no O–O or metal–metal bond. A wider search can still find lower ones. A sputtered or ALD film isn't made so, and its structure may differ.", "known_errors": "At 34 sites r²SCAN's search was repeated with twice the effort and another seed. Of their 50 lowest barriers, 37 stayed within 0.05 eV. The rest moved by a median of 24%, and three several-fold, mostly as the defect began in another form. At the full cutoff and with opposite finite differences, 12 hops' r²SCAN prefactors moved by 0.08 of a decade (root mean square; 20%), but the harmonic approximation itself wasn't tested. Converged again in cells eight times as large, in r²SCAN at the lower cutoff, 61 barriers moved by 0.10 eV (root mean square; 12% of their mean), and most where the defect rearranges the film widely. Nine more had saddles whose filled level lay over r²SCAN's conduction edge or within 0.3 eV of it, and at least four of those ionised. Even with their electrons kept at the defect, the nine fell by 25% on average (17% in HSE06 at those structures), and two by over 75%. At the same structures, 31 r²SCAN barriers differed in VASP by 0.05 eV (root mean square; 6%). Against the RPA at the same structures, 36 barriers of defects with H were on average 12% lower in r²SCAN, and 7 to 8% in HSE06 and DD-PBE0, while HISS's scattered by 12%. For 24 of bare vacancies, the root mean square difference was 5% in HSE06 and DD-PBE0, 10% in r²SCAN and 14% in HISS. ", "lab_check": "We found no measured barrier or rate that is known to be this defect's, so these values are unchecked. Models of films' anneals and transistors' drift that were built on like calculations have missed their tests against measurements.", "cell": {"atoms": "Ga72 O108", "side_Å": 12.82, "film's_density_g/cm³": 5.26}, "site": "cell 4, site 179 (Ga3), an O that was chosen at random, apart from its cell's others", "charges": [{"charge": "+2", "start": {"vacant_O_site_in_the_perfect_film": {"its_metals_(and_how_many_O_each_has)": "Ga at 1.84 Å (4 O), Ga at 1.91 Å (4 O), Ga at 1.92 Å (5 O)", "Bader_charge_e": -1.32, "electron's_potential_energy_over_the_mean_at_O_eV": -0.23}}, "search": "13 relaxations at neighbouring places, 26 NEBs and 30 saddles", "hops": [{"hop": "the vacancy moves", "saddles_on_the_way": 1, "film's_change": {"furthest_move": "O by 2.27 Å", "move_over_0.5_Å": "3 O and 4 Ga", "bonds_broken": "7 Ga–O", "bonds_made": "4 Ga–O"}, "saddle": {"its_unstable_mode_moves_most": "O", "moving_O's_metals": "Ga at 1.79 Å (4 O), Ga at 1.81 Å (4 O)", "atoms_within_3.5_Å_of_the_moving_O_xyz": "O 0.00 0.00 0.00; Ga 0.40 0.39 -1.70; Ga 0.31 0.74 1.62; O 1.01 -0.93 2.09; Ga 1.02 -2.25 0.76; O -0.28 -1.16 -2.53; O 0.05 2.24 -1.86; O -0.49 -2.93 -0.10; O 0.81 2.50 1.49; O 2.35 0.09 -1.98; O -2.30 -1.07 1.75; O 2.14 -2.42 -0.79; O -0.81 0.78 3.17", "imaginary_wavenumber_cm⁻¹": 85}, "end": {"metals_about_the_emptied_site": "Ga3"}, "end_over_the_start_eV": {"r²SCAN": -1.01, "HSE06": -1.08, "DD-PBE0": -1.09, "HISS": -1.19, "HSE06, relaxed": -1.09}, "barrier_eV": {"r²SCAN": 0.32, "HSE06": 0.3, "DD-PBE0": 0.29, "HISS": 0.21, "HSE06, relaxed": 0.3}, "barrier's_range_across_methods": {"eV": 0.11, "percent_of_their_mean": 38}, "zero-point_change_eV": 0.01, "rates": {"100 °C": {"prefactor_THz": 4.3, "log10_of_the_rate_per_second": {"r²SCAN": 8.4, "HSE06": 8.5, "DD-PBE0": 8.7, "HISS": 9.8, "HSE06, relaxed": 8.5}, "range_in_decades": 1.5}, "250 °C": {"prefactor_THz": 4.9, "log10_of_the_rate_per_second": {"r²SCAN": 9.6, "HSE06": 9.8, "DD-PBE0": 9.9, "HISS": 10.7, "HSE06, relaxed": 9.7}, "range_in_decades": 1.0}, "400 °C": {"prefactor_THz": 5.1, "log10_of_the_rate_per_second": {"r²SCAN": 10.3, "HSE06": 10.4, "DD-PBE0": 10.5, "HISS": 11.2, "HSE06, relaxed": 10.4}, "range_in_decades": 0.8}}}, {"hop": "the vacancy moves", "saddles_on_the_way": 4, "at_the_highest": "a rearrangement on the way", "film's_change": {"furthest_move": "O by 1.63 Å", "move_over_0.5_Å": "4 O and 3 Ga", "bonds_broken": "7 Ga–O", "bonds_made": "7 Ga–O"}, "saddle": {"its_unstable_mode_moves_most": "O", "moving_O's_metals": "Ga at 1.79 Å (4 O), Ga at 1.88 Å (5 O)", "atoms_within_3.5_Å_of_the_moving_O_xyz": "O 0.00 0.00 0.00; Ga 0.96 1.39 0.60; Ga 0.83 -1.37 -0.98; O 0.14 -0.33 -2.55; O 1.59 -2.02 0.79; Ga -0.95 1.18 -2.32; O 1.43 0.67 2.36; Ga 1.03 -1.11 2.42; O -2.55 0.30 -1.60; O 2.91 0.96 0.24; O -1.46 2.58 -1.19; O 0.49 2.93 1.35; O 0.09 -2.97 -1.67; Ga -2.95 1.69 -0.34", "imaginary_wavenumber_cm⁻¹": 76}, "end": {"metals_about_the_emptied_site": "Ga3"}, "end_over_the_start_eV": {"r²SCAN": 0.18, "HSE06": 0.19, "DD-PBE0": 0.21, "HISS": 0.25, "HSE06, relaxed": 0.18}, "barrier_eV": {"r²SCAN": 0.37, "HSE06": 0.38, "DD-PBE0": 0.39, "HISS": 0.4, "HSE06, relaxed": 0.38}, "barrier's_range_across_methods": {"eV": 0.03, "percent_of_their_mean": 7}, "zero-point_change_eV": 0.02, "rates": {"100 °C": {"prefactor_THz": 0.26, "log10_of_the_rate_per_second": {"r²SCAN": 6.4, "HSE06": 6.2, "DD-PBE0": 6.1, "HISS": 6.0, "HSE06, relaxed": 6.3}, "range_in_decades": 0.4}, "250 °C": {"prefactor_THz": 0.28, "log10_of_the_rate_per_second": {"r²SCAN": 7.8, "HSE06": 7.7, "DD-PBE0": 7.6, "HISS": 7.6, "HSE06, relaxed": 7.8}, "range_in_decades": 0.3}, "400 °C": {"prefactor_THz": 0.29, "log10_of_the_rate_per_second": {"r²SCAN": 8.6, "HSE06": 8.6, "DD-PBE0": 8.5, "HISS": 8.4, "HSE06, relaxed": 8.6}, "range_in_decades": 0.2}}}, {"hop": "the vacancy moves", "saddles_on_the_way": 1, "film's_change": {"furthest_move": "O by 2.61 Å", "move_over_0.5_Å": "4 O and 2 Ga", "bonds_broken": "7 Ga–O", "bonds_made": "6 Ga–O"}, "saddle": {"its_unstable_mode_moves_most": "O", "moving_O's_metals": "Ga at 1.79 Å (5 O), Ga at 1.93 Å (5 O), Ga at 2.26 Å (5 O)", "atoms_within_3.5_Å_of_the_moving_O_xyz": "O 0.00 0.00 0.00; Ga 0.47 -1.53 0.80; Ga 0.40 1.14 -1.50; Ga 2.08 0.76 0.43; O 0.88 2.25 0.06; O 2.26 0.49 -1.42; O 2.20 -0.88 1.42; O -0.16 -0.11 -2.78; O 1.00 -2.49 -0.88; O -0.84 -1.34 2.40; Ga -0.22 2.63 1.47; Ga 0.41 -1.89 -2.55; O -1.30 1.66 2.70", "imaginary_wavenumber_cm⁻¹": 100}, "end": {"metals_about_the_emptied_site": "Ga2"}, "end_over_the_start_eV": {"r²SCAN": -1.9, "HSE06": -2.05, "DD-PBE0": -2.11, "HISS": -2.3, "HSE06, relaxed": -2.05}, "barrier_eV": {"r²SCAN": 0.5, "HSE06": 0.47, "DD-PBE0": 0.46, "HISS": 0.45, "HSE06, relaxed": 0.47}, "barrier's_range_across_methods": {"eV": 0.04, "percent_of_their_mean": 9}, "zero-point_change_eV": 0.01, "rates": {"100 °C": {"prefactor_THz": 1.8, "log10_of_the_rate_per_second": {"r²SCAN": 5.6, "HSE06": 5.9, "DD-PBE0": 6.0, "HISS": 6.1, "HSE06, relaxed": 5.9}, "range_in_decades": 0.6}, "250 °C": {"prefactor_THz": 2.0, "log10_of_the_rate_per_second": {"r²SCAN": 7.5, "HSE06": 7.7, "DD-PBE0": 7.9, "HISS": 7.9, "HSE06, relaxed": 7.8}, "range_in_decades": 0.4}, "400 °C": {"prefactor_THz": 2.0, "log10_of_the_rate_per_second": {"r²SCAN": 8.6, "HSE06": 8.8, "DD-PBE0": 8.9, "HISS": 8.9, "HSE06, relaxed": 8.8}, "range_in_decades": 0.3}}}]}, {"charge": "0", "start": {"vacant_O_site_in_the_perfect_film": {"its_metals_(and_how_many_O_each_has)": "Ga at 1.84 Å (4 O), Ga at 1.91 Å (4 O), Ga at 1.92 Å (5 O)", "Bader_charge_e": -1.32, "electron's_potential_energy_over_the_mean_at_O_eV": -0.23}, "trapped_electrons": {"of_the_highest_filled_level": "Ga with 3 O has 25% (and gains 0.69 e), Ga with 3 O has 20% (and gains 0.57 e)", "closest_of_those_metals": "Ga–Ga at 2.49 Å, against 3.17 in the perfect film"}}, "search": "14 relaxations at neighbouring places, 47 NEBs and 50 saddles", "ionising": "It can give electrons to the conduction band. In r²SCAN the lowest such way found has its top 2.44 eV over the start. That is only an upper bound, and has no rate, since the band lies well over its true edge at this k-point.", "hops": [{"hop": "the vacancy moves", "saddles_on_the_way": 3, "film's_change": {"furthest_move": "O by 2.51 Å", "move_over_0.5_Å": "4 O and 3 Ga", "bonds_broken": "6 Ga–O", "bonds_made": "6 Ga–O"}, "saddle": {"its_unstable_mode_moves_most": "O", "moving_O's_metals": "Ga at 1.98 Å (4 O), Ga at 2.01 Å (5 O), Ga at 2.07 Å (5 O)", "atoms_within_3.5_Å_of_the_moving_O_xyz": "O 0.00 0.00 0.00; Ga 1.15 1.61 0.03; Ga 0.94 -0.99 -1.47; Ga 1.01 -0.74 1.65; Ga -1.97 -1.03 1.12; O 2.13 -1.33 0.06; O 1.65 1.02 1.86; O 0.40 0.16 -2.92; O -2.27 0.73 -2.13; O 0.22 -2.58 -2.14; O 0.72 3.23 0.66; Ga -0.73 1.68 -2.88; O -2.10 2.55 0.90; O 3.16 1.34 -0.24", "imaginary_wavenumber_cm⁻¹": 270}, "end": {"trapped_electrons": {"of_the_highest_filled_level": "Ga with 3 O has 32% (and gains 0.92 e), Ga with 4 O has 10% (and gains 0.23 e)", "closest_of_those_metals": "Ga–Ga at 2.70 Å, against 3.29 in the perfect film"}, "metals_about_the_emptied_site": "Ga3"}, "end_over_the_start_eV": {"r²SCAN": 0.46, "HSE06": 0.49, "DD-PBE0": 0.59, "HISS": 0.79, "HSE06, relaxed": 0.5}, "barrier_eV": {"r²SCAN": 2.28, "HSE06": 2.54, "DD-PBE0": 2.84, "HISS": 3.3, "HSE06, relaxed": 2.53}, "barrier's_range_across_methods": {"eV": 1.01, "percent_of_their_mean": 38}, "zero-point_change_eV": -0.13, "rates": {"100 °C": {"prefactor_THz": 7100.0, "log10_of_the_rate_per_second": {"HSE06": -18.4, "DD-PBE0": -22.6, "HISS": -28.7, "HSE06, relaxed": -18.3}, "range_in_decades": 10.3}, "250 °C": {"prefactor_THz": 4000.0, "log10_of_the_rate_per_second": {"HSE06": -8.9, "DD-PBE0": -11.8, "HISS": -16.1, "HSE06, relaxed": -8.8}, "range_in_decades": 7.4}, "400 °C": {"prefactor_THz": 3100.0, "log10_of_the_rate_per_second": {"HSE06": -3.5, "DD-PBE0": -5.8, "HISS": -9.2, "HSE06, relaxed": -3.5}, "range_in_decades": 5.7}}, "notes": ["At the saddle, in r²SCAN, the highest filled level lies over the conduction edge or within 0.3 eV of it, so in a larger cell the band may take its electrons.", "Its prefactor is unusually large, as the modes are much softer at the saddle. The harmonic rate may be too high, or another of its saddles may limit it."]}], "notes": ["Its first way out only rearranged the O about it, while its electrons stayed on the same two metals. The search went on past such minima, and counted them as its own site."]}], "note_on_the_runs": "A run of rough relaxations has up to four, with the time of all and the steps of the longest.", "run_times": ["rough r²SCAN relaxations of a search, in our DFT code, 8 runs (179 atoms): 147 to 524 s each on 8 vCPUs (AMD EPYC).", "rough r²SCAN bands, with their saddles and descents, in our DFT code, 73 runs (179 atoms): 136 to 2,790 s each on 8 vCPUs (AMD EPYC, Intel Xeon).", "r²SCAN saddle search and single point, in our DFT code, 5 runs (179 atoms): 269 to 704 s each on 8 vCPUs (AMD EPYC, Intel Xeon).", "single points in HSE06, DD-PBE0, HISS, with the search for lower states, in our DFT code, 6 runs (179 atoms): 35 to 49 s each on one H200.", "HSE06 saddle search and single point, in our DFT code, 3 runs (179 atoms): 27 to 30 s each on one H200.", "r²SCAN relaxation and single point, in our DFT code, 4 runs (179 atoms): 185 to 264 s each on 8 vCPUs (AMD EPYC).", "HSE06 relaxation and single point, in our DFT code, 3 runs (179 atoms): 24 s each on one H200.", "the whole cell's rough r²SCAN force constants, by finite differences, in our DFT code, 5 runs (179 atoms): 153 to 187 s each on one H200.", "single points in HSE06, DD-PBE0, HISS, with the search for lower states, in our DFT code, 2 runs (179 atoms): 46 to 102 s each on one H100.", "HSE06 saddle search and single point, in our DFT code (179 atoms): 26 s on one H100.", "HSE06 relaxation and single point, in our DFT code (179 atoms): 24 s on one H100.", "the whole cell's rough r²SCAN force constants, by finite differences, in our DFT code, 2 runs (179 atoms): 186 to 192 s each on one H100.", "single points in r²SCAN, HSE06, DD-PBE0, HISS, with the search for lower states, in our DFT code, 2 runs (179 atoms): 38 to 40 s each on one H100."]}